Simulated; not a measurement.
{"formula": "Li2ZnSiSe4", "space_group": "Pc", "property": "band gap", "method": {"name": "HSE06, without phonons or spin–orbit coupling, but for the values that name the coupling", "program": "dft", "known_error": "In our tests on 150 semiconductors to which it gave 1 to 4 eV, HSE06 missed the measured gap by 0.3 eV on average, and was up to about 1 eV too narrow in ionic ones."}, "notes": ["HSE06's band edges were sought on its k-mesh, at points where the ground state's bands lie at or near their edges, and where its own levels pointed to a narrower gap. So a place that symmetry doesn't fix is usually taken from those bands, and is only rough.", "In our tests on 16 gaps under 4 eV, HSE06 with the coupling was 0.2 eV narrower than measured on average, and it can be 1 eV narrower in an ionic crystal.", "Coordinates of k are in the reciprocal axes of the conventional cell."], "structure": {"cell": {"a": 6.529, "b": 6.807, "c": 10.469, "beta": 128.3}, "sites": [["Li", "2a", 0, 0.1537, 0], ["Li", "2a", 0.2503, 0.326, 0.7577], ["Zn", "2a", 0.7403, 0.3181, 0.2487], ["Si", "2a", 0.4948, 0.1793, 0.5019], ["Se", "2a", 0.1425, 0.1924, 0.4992], ["Se", "2a", 0.3846, 0.3209, 0.27], ["Se", "2a", 0.6137, 0.1377, 0.0071], ["Se", "2a", 0.8354, 0.3356, 0.7304]], "relaxed_in": "r²SCAN", "starting_structure": "a guess, made by putting other elements into a known structure and scaling its cell"}, "values": {"band_gap_eV": 3.76, "gap_type": "indirect, but nearly direct", "valence_top_at": "Γ", "conduction_bottom_at": "near k = (0.39, 0, −0.39)", "least_direct_gap_eV": 3.78, "least_direct_gap_at": "Γ", "band_gap_with_spin_orbit_eV": 3.66}, "ground_state": {"method": "r²SCAN", "program": "dft", "energy_above_hull_meV_per_atom": 0, "band_gap_eV": 3.24, "magnetic_order": "none"}, "notes_on_the_results": {"notes": ["The gap with spin–orbit coupling is HSE06's, less the 0.10 eV that the coupling takes from the gap in r²SCAN on this structure."]}, "run_times": {"this_property": ["HSE06 single point with band energies (16 atoms, 3×3×3 k-mesh, bands at 9 k-points): 28 s on 16 vCPUs (AMD EPYC).", "r²SCAN+SOC single point with band energies (16 atoms, 36 k-points, with a search for the band edges over many further k-points): 60 s on 16 vCPUs (AMD EPYC).", "Together these used 23 vCPU-minutes.", "Of these, the runs added for a study of the band edges with spin–orbit coupling (methods run: r²SCAN+SOC) used 16 vCPU-minutes.", "A calculation may also rest on runs that weren't added for it."]}}